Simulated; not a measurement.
{"property": "nucleation of a metal on a surface: a small cluster, flat against heaped", "metal": "Ru", "atoms": 5, "substrate": "bare tetragonal W₂N(001), of the β-Mo₂N type", "series": ["Ru clusters on bare tetragonal W₂N(001), of the β-Mo₂N type, by the number of atoms", "Clusters of 5 atoms on bare tetragonal W₂N(001), of the β-Mo₂N type, by the metal", "Clusters of 5 Ru atoms, by the substrate"], "slab": "The slab was cut from the bulk crystal, with 4 atomic layers. The lowest 2 are held at the bulk's places. Its cell has 96 atoms. This ordered crystal is a model of the cubic phase, whose N atoms are disordered. So a structure in which the slab's atoms have moved far can count some of that gain as binding.", "method": "Plane-wave PAW DFT, with a dipole correction, a 3×3 k-mesh and 0.15 eV of Gaussian smearing, from which the energies are extrapolated to none. PBEsol (cutoff 510 eV) chose the structures. r²SCAN+rVV10 (510 eV) and RPBE (510 eV) relaxed those again wherever they give a value, with no wider search. All are on r²SCAN+rVV10's lattice. In the DFT code each final energy had a search for lower electronic states with collinear spins, which doesn't try every magnetic order. There is no spin–orbit, zero-point or thermal term, and no vibrations were calculated. The free atom is in each method's lowest state, which needn't be the real atom's.", "search": "The learned potentials PET-MAD-S v1.6.0 and PET-OMat-S v1.0.0 (with D3) and a third one relaxed 490 random, grown and altered starts, and any that split or came within 4.3 Å of its periodic image was dropped. PBEsol at 450 eV on a 2×2 k-mesh shifted off Γ began to relax 23 of their low structures, and went on with 7, of which 4 had the full settings. A potential also chose some of the relaxations' steps, but every structure here ends on DFT's own forces (at most 0.06 eV/Å, or 0.08 in the other relaxed methods).", "definitions": "A cluster is heaped if an atom sits on top of others, or stands over 1.2 Å above one and clearly further from the slab, so an upright one counts. Any other is called flat, and can be tilted, puckered or even three-dimensional. Either may be a saddle. One under which a bond of the slab has parted counts apart, as reacted. Reactions, alloying and defects weren't searched for. But for their difference, the energies are of the lower of flat and heaped, and a positive binding is a gain.", "known_errors": "This method missed our own marks against measurements. In r²SCAN+rVV10, dimers' binding on metals had a median error of 47% (0.09 eV; always guessing the measured median gives 34%), too strong in 6 of 14, with the right sign in 10 of 11 changes over 0.1 eV. Lone atoms' binding, nearly all on metals, had a median error of 26% (0.53 eV; always guessing the measured median gives 15%), too strong in 21 of 26, with the right sign in 48 of 62 changes over 0.1 eV. Whether the flat cluster of six is the lower gave the observed wetting in 50 of 59 pairs, and wrongly said 'wets' in 9 and 'does not wet' in 0, while guessing that metals alone are wetted gets 50. No nitride, silica or passivated face was among these. A search of twice the effort from another seed, on 25 random pairs of this sort, ended over 0.1 eV lower for 8 of 129 structures and as much higher for 1 (by at most 1.2 eV, or 11% of that one's binding against free atoms). It found 6 forms that the first hadn't, and missed 3. With a denser mesh (and a metal one layer thicker) or a wider sheet, the binding per atom of 12 clusters of four against free atoms moved by at most 0.09 eV (2%). Heaped less flat moved by at most 0.11 eV (10% of its mean size), but for one case whose new search missed the lowest heap, by 2.0 eV.", "doubts": ["Some of these results are doubtful; see the notes after them."], "energies_eV": {"heaped less flat, for the whole cluster (positive if flat is lower)": {"PBEsol": 0.88, "r²SCAN+rVV10": 1.03, "RPBE": 0.49}, "binding per atom, against lone adatoms": {"PBEsol": 0.31, "r²SCAN+rVV10": 0.31, "RPBE": 0.1}, "binding of the last atom, against a lone adatom": {"PBEsol": 0.71, "r²SCAN+rVV10": 0.81, "RPBE": 0.35}, "energy per atom over the bulk metal": {"PBEsol": 0.84, "r²SCAN+rVV10": 0.74, "RPBE": 0.77}, "binding per atom, against free atoms": {"PBEsol": 6.92, "r²SCAN+rVV10": 5.93, "RPBE": 5.21}, "binding against two clusters, of 3 and 2 atoms": {"PBEsol": 1.52, "r²SCAN+rVV10": 1.49, "RPBE": 1.46}}, "agreement_on_the_sign": {"heaped less flat, for the whole cluster (positive if flat is lower)": "all 3 methods agree", "binding per atom, against lone adatoms": "all 3 methods agree"}, "reacted_over_the_lowest_intact_in_PBEsol_eV": -2.56, "structures_in_PBEsol": {"surface_cell_ang": [[12.1, 0.0], [0.0, 12.1]], "flat": {"shape": "planar", "raised_atoms": 0, "distances_between_neighbours_ang": [2.7, 2.79, 2.81, 3.12], "each_atom's_nearest_in_the_slab_ang": ["N 1.90", "W 2.46, W 2.49, W 2.56, W 2.64", "W 2.38, W 2.44, W 2.73", "W 2.47, W 2.48, W 2.60, W 2.62", "W 2.43, W 2.46, W 2.71"], "heights_over_the_clean_slab's_highest_atom_but_H_ang": [1.3, 0.94, 1.47, 0.99, 1.43], "largest_move_of_a_slab_atom_but_H_ang": 0.63, "bader_charge_e": -2.37, "atoms'_Hirshfeld_moments_muB": [0.0, 0.0, 0.0, 0.0, 0.0], "moment_of_the_cell_muB": 0.0, "work_function_eV": 4.17, "binding_within_the_cluster_lifted_off_and_frozen_eV": 8.69, "binding_of_that_frozen_cluster_to_the_slab_eV": 25.93, "distance_to_its_periodic_image_ang": 6.3, "atoms_from_its_middle_ang": ["Ru 0.00 0.18 0.08", "Ru -2.78 -0.10 -0.29", "Ru 0.05 -2.93 0.25", "Ru 2.77 -0.03 -0.24", "Ru -0.04 2.88 0.20"], "nearest_slab_atoms_ang": ["N 0.03 -0.47 -1.71", "W 1.46 -1.83 -1.31", "W -1.52 1.76 -1.37", "W -1.47 -1.89 -1.35", "W 1.55 1.83 -1.34", "W -4.55 1.31 -1.48", "W 4.53 -1.48 -1.48", "W 4.53 1.45 -1.50", "W -4.55 -1.62 -1.50", "W -1.45 4.49 -1.46", "W 1.37 -4.61 -1.45", "W 1.46 4.52 -1.52", "W -1.49 -4.60 -1.51", "W -3.14 -0.10 -3.24", "W 3.12 -0.02 -3.23", "N -3.15 -3.23 -1.23", "N 3.12 3.12 -1.21", "N -3.14 3.04 -1.34", "N 3.11 -3.21 -1.36"]}, "heaped": {"shape": "three-dimensional", "raised_atoms": 1, "distances_between_neighbours_ang": [2.4, 2.4, 2.57, 2.57, 2.59, 2.59, 2.6, 2.6], "each_atom's_nearest_in_the_slab_ang": ["W 3.48", "W 2.55, W 2.60, W 2.61, W 2.84", "W 2.55, W 2.60, W 2.60, W 2.84", "N 2.02", "N 2.02"], "heights_over_the_clean_slab's_highest_atom_but_H_ang": [3.15, 1.4, 1.4, 1.55, 1.55], "largest_move_of_a_slab_atom_but_H_ang": 0.43, "bader_charge_e": -0.98, "atoms'_Hirshfeld_moments_muB": [0.0, 0.0, 0.0, 0.0, 0.0], "moment_of_the_cell_muB": 0.0, "work_function_eV": 4.15, "binding_within_the_cluster_lifted_off_and_frozen_eV": 17.47, "binding_of_that_frozen_cluster_to_the_slab_eV": 16.28, "distance_to_its_periodic_image_ang": 9.5, "atoms_from_its_middle_ang": ["Ru 0.00 0.00 1.34", "Ru -1.33 -1.32 -0.41", "Ru 1.33 1.33 -0.41", "Ru 1.26 -1.27 -0.26", "Ru -1.26 1.26 -0.26"], "nearest_slab_atoms_ang": ["N 1.57 -1.57 -2.23", "N -1.57 1.57 -2.23", "W 0.00 0.00 -2.14", "W 3.03 0.13 -1.98", "W -0.13 -3.03 -1.98", "W 0.13 3.03 -1.98", "W -3.03 -0.13 -1.98", "W -2.97 -2.97 -2.05", "W 2.97 2.97 -2.05", "W 3.01 -3.01 -2.16", "W -3.01 3.01 -2.16"]}, "reacted": {"shape": "planar", "distances_between_neighbours_ang": [2.68, 2.69, 2.69, 3.03, 3.14], "each_atom's_nearest_in_the_slab_ang": ["N 1.94", "N 1.96", "W 2.48, W 2.66, W 2.75, W 2.81", "N 1.98", "W 2.46, W 2.52, W 2.58, W 2.59"], "heights_over_the_clean_slab's_highest_atom_but_H_ang": [1.21, 0.99, 1.34, 1.19, 1.0], "slab_bonds_parted": {"N–W": 9}, "largest_move_of_a_slab_atom_but_H_ang": 2.02, "bader_charge_e": -1.66, "atoms'_Hirshfeld_moments_muB": [0.0, 0.0, 0.0, 0.0, 0.0], "moment_of_the_cell_muB": 0.0, "work_function_eV": 4.45, "distance_to_its_periodic_image_ang": 6.8, "atoms_from_its_middle_ang": ["Ru -1.06 3.19 0.06", "Ru -1.23 -2.16 -0.16", "Ru -1.08 0.51 0.20", "Ru 1.58 0.79 0.04", "Ru 1.79 -2.34 -0.15"], "nearest_slab_atoms_ang": ["N -1.15 5.13 -0.06", "N -1.19 -4.11 -0.08", "N 3.56 0.70 -0.01", "W 0.38 2.17 -1.53", "W -2.72 -0.87 -1.53", "W 0.36 -0.75 -1.37", "W -2.65 1.99 -1.35", "W 3.38 -3.84 -1.39", "W 3.53 -0.79 -1.25", "W 0.31 -4.10 -1.32", "W -2.69 -4.13 -1.36", "W 3.54 2.15 -1.35", "W 0.33 5.17 -1.34", "W -2.57 5.10 -1.42", "W 1.92 -2.46 -3.16", "W -1.09 -2.48 -3.22", "N 4.98 -2.46 -1.18", "N 1.95 -5.51 -1.26"]}}, "lone_adatom": {"binding_against_the_free_atom_eV": {"PBEsol": 6.62, "r²SCAN+rVV10": 5.63, "RPBE": 5.11}, "in_PBEsol": {"each_atom's_nearest_in_the_slab_ang": ["W 2.55, W 2.55, W 2.64, W 2.65"], "heights_over_the_clean_slab's_highest_atom_but_H_ang": [1.35], "largest_move_of_a_slab_atom_but_H_ang": 0.13, "bader_charge_e": -0.54, "atoms'_Hirshfeld_moments_muB": [0.0], "moment_of_the_cell_muB": 0.0, "work_function_eV": 3.89}}, "free_atom's_unpaired_electrons": {"PBEsol": 4.0, "r²SCAN+rVV10": 4.0, "RPBE": 4.0}, "bulk_metal_cohesive_energy_eV": {"PBEsol": 7.77, "r²SCAN+rVV10": 6.67, "RPBE": 5.98}, "clean_slab_in_PBEsol": {"work_function_eV": 4.0}, "other_runs": "Those of the lone adatom, the clean slab and the other references are in this pair's record of two atoms, and each smaller cluster's in its own.", "notes_on_the_results": {"doubts": ["With 5 Ru a learned potential gave a lower structure that came too near its periodic image, such as an endless chain, so a larger cell may hold a lower and longer shape.", "With 1, 2, 3, 4 and 5 Ru a reacted structure lies lower in PBEsol, so the intact ones that the energies use are only metastable.", "The clean slab is magnetic in r²SCAN+rVV10, which may be an artefact, and the energies there include whatever of that magnetism the metal quenches."]}, "run_times": ["relaxations with a learned potential, and not DFT, 5 runs (101 atoms): 1 to 31 s each on one shared H100.", "search for a cluster's structures on the learned potential PET-MAD-S v1.6.0 (101 atoms): 1,028 s on 8 vCPUs (AMD EPYC).", "search for a cluster's structures on the learned potential PET-OMat-S v1.0.0 (101 atoms): 1,034 s on 8 vCPUs (AMD EPYC).", "PBEsol points of a first look at a cluster, in the DFT code, 9 runs (101 atoms): 156 to 359 s each on 16 vCPUs (AMD EPYC, Intel Xeon).", "PBEsol points of a first look at a cluster (first steps chosen on PET-MAD-S v1.6.0, corrected to them), in the DFT code, 9 runs (101 atoms): 197 to 308 s each on 16 vCPUs (AMD EPYC, Intel Xeon).", "PBEsol points of a first look at a cluster (first steps chosen on PET-OMat-S v1.0.0, corrected to them), in the DFT code, 5 runs (101 atoms): 214 to 253 s each on 16 vCPUs (AMD EPYC).", "PBEsol points that relax a cluster (first steps chosen on PET-OMat-S v1.0.0, corrected to them), in the DFT code, 2 runs (101 atoms): 240 to 359 s each on 8 vCPUs (AMD EPYC).", "PBEsol points that relax a cluster (first steps chosen on PET-MAD-S v1.6.0, corrected to them), in the DFT code, 3 runs (101 atoms): 195 to 567 s each on 8 vCPUs (AMD EPYC).", "PBEsol points that relax a cluster, in the DFT code (101 atoms): 197 s on 8 vCPUs (AMD EPYC).", "PBEsol points that relax a cluster, with the search for lower states (first steps chosen on PET-MAD-S v1.6.0, corrected to them), in the DFT code, 2 runs (101 atoms): 580 to 627 s each on 32 vCPUs (AMD EPYC, Intel Xeon).", "PBEsol points that relax a cluster, with the search for lower states (first steps chosen on PET-OMat-S v1.0.0, corrected to them), in the DFT code, 2 runs (101 atoms): 483 to 513 s each on 32 vCPUs (AMD EPYC).", "r²SCAN+rVV10 points that relax a cluster, with the search for lower states (first steps chosen on PET-MAD-S v1.6.0, corrected to them), in the DFT code (101 atoms): 2,363 s on 32 vCPUs (AMD EPYC).", "RPBE points that relax a cluster, with the search for lower states (first steps chosen on PET-MAD-S v1.6.0, corrected to them), in the DFT code (101 atoms): 1,147 s on 32 vCPUs (Intel Xeon).", "PBEsol single points of a cluster lifted off its slab, with the search for lower states, in the DFT code, 2 runs (5 atoms): 113 to 282 s each on 8 vCPUs (AMD EPYC).", "r²SCAN+rVV10 points that relax a cluster, with the search for lower states (first steps chosen on PET-OMat-S v1.0.0, corrected to them), in the DFT code (101 atoms): 1,524 s on 32 vCPUs (AMD EPYC).", "RPBE points that relax a cluster, with the search for lower states (first steps chosen on PET-OMat-S v1.0.0, corrected to them), in the DFT code (101 atoms): 823 s on 32 vCPUs (AMD EPYC)."]}